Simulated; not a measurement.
{"formula": "Nb10Ge6S", "space_group": "P-31m", "property": "plasma frequency and Fermi velocity", "method": {"name": "r²SCAN", "program": "The DFT code and BoltzTraP2 26.3.1", "known_error": "In our tests on 28 metals, its plasma frequencies missed the measured ones by 13% in the median and were mostly too high, most of all in the magnets Fe and FeSn, at 1.7 and 2.6 times the measured."}, "notes": ["BoltzTraP2 interpolated the bands from 621 irreducible k-points. The sums over the Fermi surface are at 300 K, without spin–orbit coupling. The plasma frequency is Drude's, unscreened. All electrons are taken to have one mean free path λ, which isn't calculated. Correlations that make electrons heavier are left out."], "structure": {"cell": {"a": 7.773, "c": 5.344}, "sites": [["Nb", "2c", "1/3", "2/3", 0], ["Nb", "2d", "1/3", "2/3", 0.5], ["Nb", "6k", 0.2553, 0, 0.261], ["Ge", "6k", 0.3956, 0, 0.7483], ["S", "1a", 0, 0, 0]], "relaxed_in": "r²SCAN", "starting_structure": "a guess, made by putting other elements into another crystal's structure, and relaxing or resizing it with learned potentials"}, "values": {"plasma_frequency_eV": 2.72, "rms_fermi_velocity_1e5_m_per_s": 3.16, "resistivity_times_mean_free_path_1e-16_ohm_m2": 22.5, "lowest_plasma_frequency_eV": 2.66, "highest_plasma_frequency_eV": 2.82, "resistivity_times_mean_free_path_along_best_axis_1e-16_ohm_m2": 20.1, "resistivity_times_mean_free_path_along_worst_axis_1e-16_ohm_m2": 23.9}, "ground_state": {"method": "r²SCAN", "program": "dft", "energy_above_hull_meV_per_atom": 2, "magnetic_order": "none"}, "notes_on_the_results": {"notes": ["The plasma frequency is 2.66 eV in the ab plane and 2.82 along c, with a root mean square of 2.72. On their own k-mesh, these sums have 0.47 states per eV and atom at the Fermi level.", "The resistivity times λ is 23.9 × 10⁻¹⁶ Ω m² in the ab plane and 20.1 along c, with a harmonic mean of 22.5."]}, "run_times": {"this_property": ["r²SCAN single point with band energies, 7 runs (17 atoms, 200 k-points): from 8 s (bands at 44 k-points) to 49 s (bands at 320 k-points) on 16 vCPUs, summing to 2.9 min.", "BoltzTraP2, band interpolation and Boltzmann transport, 4 runs (17 atoms, 8 bands): from 2 s (44 irreducible k-points) to 7 s (621 irreducible k-points) on 4 vCPUs (AMD EPYC), summing to 15 s.", "Together these used 47 vCPU-minutes."]}}